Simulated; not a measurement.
{"capacitor": "A film of wurtzite ZnO (0001), 8 cation planes thick, at the polar bulk's lattice, between Au(111) electrodes", "model": "It's a periodic stack at 0 K, which starts as one domain with abrupt, coherent interfaces, though the search may move their outermost anions. One slab of the electrode joins the film's top to the next image's bottom, which shorts the capacitor. The cell's area is 27.1 Å², each plane has 3 of the film's cations, and the electrodes are strained onto it. Unless a change is named, the film starts stoichiometric, in whole bilayers. Polarisation is counted from the flat, layered form's, so it points to the metal-polar face.", "method": "Plane-wave PAW DFT in VASP 6.6.1 at 520 eV, with 6 irreducible k-points, Gaussian smearing of 0.15 eV and no spin. For each face the learned potential PET-MAD proposed structures, from a basin-hopping search of the registry and the outermost atoms' places, at one orientation of the electrode. Where it found several low ones, they were ranked by three DFT steps each, in a film of 6 cation planes whose middle was held as in the bulk. The whole stack's atoms and its third cell vector were then relaxed in r²SCAN+rVV10, with PET-MAD proposing the steps. Every other method is a single point on that structure. A barrier is the distance from the Fermi level to the film's band edge, extrapolated to its outermost cations along the straight line of the electrostatic potential at its middle's atoms, whose slope is the field. In a polar (001) fluorite that line is fitted with a tail from each face, which falls to 31% a plane, so its field is the one that the middle would have without the faces' distortions. r²SCAN+rVV10's edges are those of a crystal that repeats the film's middle, on a Γ-centred mesh and without spin–orbit coupling. Each other method's edges are those, moved by its difference from r²SCAN+rVV10 in the bulk. r²SCAN+rVV10, PBEsol, LDA and RPBE, whose gaps are too small, are each self-consistent in the whole stack. The values with HSE06's edges keep r²SCAN+rVV10's potential and Fermi level in the stack. Here HSE06 is also self-consistent in the whole stack, electrode included, on a coarser mesh of 2 irreducible k-points. Its difference from r²SCAN+rVV10 on that mesh is added to r²SCAN+rVV10's values on the usual one. A hybrid isn't reliable in metals, so neither HSE06 value is a reference for the other. As a second code, Quantum ESPRESSO 7.5 repeats PBEsol on the same structure and k-points, with PseudoDojo's norm-conserving pseudopotentials at 84 Ry.", "known_errors": "These ideal interfaces miss our marks against measured ones, which are rough, oxidised and full of defects. Our 52 barriers with HSE06's edges are a mean of 0.6 eV (28%) off, counting three that we couldn't calculate as wholly wrong, and their changes between electrodes 0.47 eV (94%), with 71% of signs right. In GaN the Fermi level always came out too near the valence band, by up to 1.2 eV. In our own tests, HSE06 in the whole stack differed from its edges alone by a mean of 0.15 eV, and by up to 0.7 (25%). An electrode twice as thick moved two stacks' barriers by up to 0.07 eV (3%), and Quantum ESPRESSO matched VASP's PBEsol barriers to a mean of 0.01 eV (under 1%). Faces of nearly the same energy can have very different barriers, and the search can miss a lower one. Between HfO₂, Hf₀.₅Zr₀.₅O₂ and ZrO₂ on one electrode, beyond the usual shift between those films, 30% of the barriers differed by over 0.25 eV (14% of their mean), and the worst by 2.5 eV, which can reverse the change on switching. So such a difference may come from the face that was found, and not from the film or electrode.", "numerical_checks": "The relaxation took 20 DFT points, and left a largest force of 0.027 eV/Å. A single point with spin ended with no moment over 0.05 µB. A finer k-mesh moves PBEsol's barriers by up to 0.069 eV (9.8% of its gap), and the voltage across the film from -0.445 to -0.439 V (by 1%).", "doubts": ["Some of these results are doubtful; see the notes after them."], "the_film's_bulk": {"lattice": "stress-free", "atoms_in_its_cell": 4, "that_cell's_r²SCAN+rVV10_edges_A": [3.227, 3.227, 5.199], "angles_deg": [90.0, 90.0, 120.0], "gaps_eV": {"r²SCAN+rVV10": 1.19, "PBEsol": 0.71, "LDA": 0.76, "RPBE": 0.91, "HSE06": 2.55}, "the_polar_phase's_r²SCAN+rVV10_polarisation_across_the_film_uC_per_cm2": 85.2, "its_PBEsol_optical_permittivity": 4.97}, "the_electrodes": {"crystal": "fcc Au", "face": "Au(111)", "r²SCAN+rVV10_bulk_a_b_c_A": [4.112, 4.112, 4.112], "principal_strains_to_fit_the_film_percent": [-3.9, -3.9], "atomic_planes": 5, "atoms_in_its_first_plane": {"Au": 4}}, "outcome_polarised_upwards": "It stays polar, with 98% of the bulk's polarisation across its middle.", "barriers_at_the_bottom_and_top_eV": {"HSE06's edges on r²SCAN+rVV10's line-up": {"for_electrons": [1.0, 0.42], "for_holes": [1.56, 2.14]}, "r²SCAN+rVV10": {"for_electrons": [0.56, -0.03], "for_holes": [0.64, 1.23]}, "PBEsol": {"for_electrons": [0.18, -0.26], "for_holes": [0.53, 0.98]}, "LDA": {"for_electrons": [0.21, -0.25], "for_holes": [0.55, 1.01]}, "RPBE": {"for_electrons": [0.36, -0.13], "for_holes": [0.56, 1.05]}, "HSE06 in the whole stack": {"for_electrons": [1.35, 0.64], "for_holes": [1.21, 1.92]}, "PBEsol in Quantum ESPRESSO": {"for_electrons": [0.22, -0.24], "for_holes": [0.57, 1.03]}}, "upward_field_in_the_film_MV_per_cm": {"r²SCAN+rVV10": -3.2, "PBEsol": -2.5, "LDA": -2.5, "RPBE": -2.7, "HSE06 in the whole stack": -3.9, "PBEsol in Quantum ESPRESSO": -2.5}, "barriers_on_the_coarser_mesh_eV": {"r²SCAN+rVV10": {"for_electrons": [0.81, 0.36], "for_holes": [0.39, 0.84]}, "HSE06": {"for_electrons": [1.6, 1.03], "for_holes": [0.96, 1.53]}}, "notes_on_the_results": {"doubts": ["In this stack, the bottom electrode's planes 1 and 2, counted from the film, slid over the next by up to 0.6 Å, out of its crystal's stacking.", "In this stack, in r²SCAN+rVV10 a band edge at a face is within 0.3 eV of the Fermi level or past it, so carriers may spill into the film and screen it more than they would with the true gap.", "The coarser k-mesh moves r²SCAN+rVV10's barriers by up to 0.39 eV (33% of its gap), so HSE06's difference from it there may not carry over to the usual one."]}, "run_times": ["search for an interface's structure with the learned potential PET-MAD, 2 runs (44 atoms): 162 to 182 s each on 32 vCPUs (AMD EPYC, Intel Xeon).", "first relaxation of a capacitor with the learned potential PET-MAD, 6 runs (56 to 68 atoms): 12 to 17 s each on 8 vCPUs (AMD EPYC, Intel Xeon).", "PBEsol single points of a capacitor, and of a crystal that repeats its film's middle, in Quantum ESPRESSO (68 atoms): 1,787 s on 32 vCPUs (AMD EPYC)."]}